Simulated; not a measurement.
{"reaction": "Al(CH3)2Cl + Zn(C2H5)2 → Al(C2H5)(CH3)Cl + Zn(C2H5)(CH3)", "what": "Exchange of ligands in the gas: CH3 on Al changes places with C2H5 on the Zn of Zn(C2H5)2.", "about": "One reaction of two uncharged molecules in the gas. The first is a precursor for atomic layer or chemical vapour deposition, a fragment of one or the product of its earlier exchanges, and the other a co-reactant, etchant, by-product or radical that it may meet. Such reactions run where doses overlap, and are only analogues of those on a surface. The reaction was listed by rule, so the same pair may react faster in another way, and its molecules may never have been made. Each is taken as a monomer, though some, such as BH3 and many of Al's, dimerise. Formulas show which atoms are joined, and no multiple bonds.", "method": {"program": "PySCF 2.15.1, in Gaussian basis sets with density fitting. Elements beyond Kr have scalar-relativistic core potentials, and lighter ones no relativity.", "search": "The learned potential OrbMol-v2 searched each molecule's shapes, conformers and spins. It sought the path from random guesses with the bonds half made, and by drawing the free molecules together, and followed each saddle down on both sides. Isomers of one complex are taken to interconvert freely.", "structures": "The lowest few forms of each molecule and the lowest path's saddles were relaxed in ωB97X-D3(BJ), in def2-TZVP with def2-SVP on C and H. So were that path's intermediates, and the reactants' complex and the deepest one where the potential binds them by over 34 kJ/mol, in one whole spin. That functional also gave the harmonic vibrations (by finite differences), the dipoles, the Mayer bond orders and the Hirshfeld charges, whose free atoms are spherical, spin-restricted Hartree–Fock ones.", "energies": "Single points on those structures in def2-TZVPD, with no counterpoise correction. ωB97M-V is the main method, and each molecule has the spin that is lowest in it. Open shells are unrestricted, and so is a singlet saddle, pair's complex or molecule with a partly filled d shell, where ωB97X-D3(BJ) finds that lower. Those states were tested for stability only in that functional, from which the others start. The d⁰ molecules of Cr, Ru and Os were tested too, unless a doubt says otherwise, but are taken as open shells only where all four functionals prefer that by 8 kJ/mol or more, since exact exchange favours it. Other singlet molecules are restricted and untested. r²SCAN has no exact exchange, and usually puts barriers too low. Spin–orbit coupling is left out, but for the levels of free O, OH and halogen atoms, which are from separate first-order PBE0 runs in our DFT code.", "CCSD(T)": "On restricted Hartree–Fock orbitals with a frozen core, in def2-TZVPP, plus MP2's change on going to def2-QZVPP. It isn't extrapolated to a complete basis. Transition metals' outer s and p shells, and the d shells of Ga to Br and In to I, are correlated in these valence bases with no counterpoise correction, which overbinds their saddles and complexes (by up to 26 kJ/mol, or 39%, in a few tests in MP2).", "thermal_terms": "Ideal gases at 1 bar, of rigid rotors with unscaled harmonic vibrations, each in one conformer. The entropy of modes under about 100 cm⁻¹ is damped by Grimme's formula. All the methods share these terms.", "rates": "Transition-state theory from the free reactants over each saddle, with Eckart's tunnelling. That is in series with their meeting, as hard spheres 5 Å across, and with the products' parting, by detailed balance with such a meeting (or for a single product, with its falling apart at kT/h). They're forward rates, in the limit of high pressure, with any complex in a steady state. An error of 10 kJ/mol changes one eightfold at 300 °C. The shared entropies' error can be tenfold too, and isn't in the spread."}, "known_errors": ["Against measurements on small molecules, ωB97M-V missed three of our five marks. Its reaction enthalpies are off by 7 kJ/mol on average (8%) in 27 cases with no transition metal, which passed, and by 20 (24%) in 14 with one, which missed. Its 16 rates of abstraction are off threefold on average, which passed. Its 12 other rates are off twentyfold, and their changes between like cases by 106%, which missed. The worst are its only two of transition metals: Ti(NMe2)4 with NH3 is ten million times too slow, for no known reason, and Fe(CO)4 with H2, which changes spin, 20,000 times too fast. Its 20 activation energies are off by 7 kJ/mol (42%), which missed. In that order CCSD(T), which lacks that Ti case, is off by 6%, 16%, elevenfold, eightfold and 21%. Four more cases have no calculated rate. Nearly all the rates are of silanes and germanes, and none is of Mo, W, Ru, Rh or Ir, nor of an exchange between centres, a silylation, an addition to an oxo or a transfer of O.", "In 47 random cases with a rate, most of them small, a separate search from other random starts gave one over ten times higher in 1 (2%), by 300,000 times, and over ten times lower in 2.", "DFT refines only the potential's lowest saddle for a stage, unless that fails. "], "molecules": {"Al(CH3)2Cl": {"spin": "singlet", "reacting_bonds": ["Al–C 1.94 Å, order 1.10"], "charges_e": ["Al +0.58"], "dipole_D": 2.18, "symmetry_number": 2}, "Zn(C2H5)2": {"spin": "singlet", "reacting_bonds": ["Zn–C 1.96 Å, order 0.97"], "charges_e": ["Zn +0.48"], "dipole_D": 0.13, "symmetry_number": 2}, "Al(C2H5)(CH3)Cl": {"spin": "singlet", "reacting_bonds": ["Al–C 1.94 Å, order 1.05"], "charges_e": ["Al +0.57"], "dipole_D": 2.17, "symmetry_number": 1}, "Zn(C2H5)(CH3)": {"spin": "singlet", "reacting_bonds": ["Zn–C 1.94 Å, order 1.01"], "charges_e": ["Zn +0.48"], "dipole_D": 0.09, "symmetry_number": 1}}, "reaction_enthalpy_at_298_K_kJ_mol": {"ωB97M-V": -4.2, "PW6B95-D3(BJ)": -3.6, "PBE0-D3(BJ)": -3.5, "r²SCAN-D4": -2.4, "CCSD(T)": -1.5, "range": "2.7 kJ/mol, of values near zero", "signs": "too near zero to tell"}, "of_which_zero_point_kJ_mol": 0.2, "reaction_entropy_at_298_K_J_mol_K": 2.7, "ωB97M-V_reaction_free_energy_at_1_bar_kJ_mol": {"100 °C": -5.2, "200 °C": -5.5, "300 °C": -5.9, "400 °C": -6.2}, "paths": [{"whole_spin": "singlet", "tries": 88, "path": "The lowest found. A lower one may exist.", "stages": [{"no_barrier": "On the potential the free reactants can fall together into the products' complex with no barrier. ωB97X-D3(BJ) single points at 22 places on that approach, from +3 to -90 kJ/mol over those molecules in their lowest spins, show none over 4 kJ/mol, though one between two of them wouldn't show, and that functional and basis tend to bind more than ωB97M-V does."}], "lowest_complexes_found": [{"what": "the reactants' complex", "enthalpy_over_the_free_reactants_at_298_K_kJ_mol": {"ωB97M-V": -61.1, "PW6B95-D3(BJ)": -66.5, "PBE0-D3(BJ)": -65.7, "r²SCAN-D4": -66.7, "range": "5.6 kJ/mol, 9% of their mean size", "signs": "agree"}, "entropy_at_298_K_J_mol_K": -185.6, "parting": ["Al–C 1.97 Å, order 1.08", "Zn–C 2.14 Å, order 0.60"], "forming": ["Al–C 2.14 Å, order 0.47", "Zn–C 2.92 Å, order 0.04"], "other_bonds_between_the_two": ["Cl–Zn 2.46 Å, order 0.45"], "charge_on_the_first_reactants_atoms_e": -0.17}, {"what": "the products' complex", "enthalpy_over_the_free_reactants_at_298_K_kJ_mol": {"ωB97M-V": -60.2, "PW6B95-D3(BJ)": -65.0, "PBE0-D3(BJ)": -64.7, "r²SCAN-D4": -65.1, "range": "4.9 kJ/mol, 8% of their mean size", "signs": "agree"}, "entropy_at_298_K_J_mol_K": -181.1, "parting": ["Al–C 2.15 Å, order 0.52", "Zn–C 2.99 Å, order 0.03"], "forming": ["Al–C 1.97 Å, order 1.02", "Zn–C 2.13 Å, order 0.64"], "other_bonds_between_the_two": ["Cl–Zn 2.46 Å, order 0.43"], "charge_on_the_first_reactants_atoms_e": -0.07}]}], "rates": {"no_saddle": "The methods enter only by the reaction's free energy, so their agreement says nothing of the rate's error.", "°C": [100, 200, 300, 400], "log10_rate_constant_cm3_per_molecule_and_s": {"ωB97M-V": [-9.6, -9.6, -9.5, -9.5], "PW6B95-D3(BJ)": [-9.6, -9.6, -9.5, -9.5], "PBE0-D3(BJ)": [-9.6, -9.6, -9.6, -9.5], "r²SCAN-D4": [-9.6, -9.6, -9.6, -9.6], "CCSD(T)": [-9.7, -9.6, -9.6, -9.6], "range": [0.1, 0.0, 0.1, 0.1]}, "ωB97M-V_log10_chance_per_collision": [-0.1, -0.1, -0.1, -0.1], "ωB97M-V_limited_at_300_°C_by": "the reactants' meeting, so this is only a ceiling, and the need to line up can make the real rate far lower"}, "run_times": ["search over shapes, conformers and spins, with the learned potential OrbMol-v2, 4 runs (10 to 15 atoms): 16 to 37 s each on 4 vCPUs (AMD EPYC, Intel Xeon).", "ωB97X-D3(BJ) relaxations and vibrations, and single points in four functionals, in PySCF, 2 runs (10 to 12 atoms): 141 to 303 s each on 4 vCPUs (AMD EPYC, Intel Xeon).", "ωB97X-D3(BJ) relaxations and vibrations, and single points in four functionals, in PySCF, 2 runs (13 to 15 atoms): 177 to 303 s each on 8 vCPUs (AMD EPYC).", "search for a reaction's path, with the learned potential OrbMol-v2 (25 atoms): 501 s on 16 vCPUs (Intel Xeon).", "ωB97X-D3(BJ) single points along a path, in PySCF (25 atoms): 521 s on 8 vCPUs (AMD EPYC).", "ωB97X-D3(BJ) relaxation of a complex, its vibrations, and single points in four functionals, in PySCF, 2 runs (25 atoms): 2,528 to 2,724 s each on 8 vCPUs (AMD EPYC).", "CCSD(T) in a triple-zeta basis, and MP2 in that and a quadruple-zeta one, in PySCF, 3 runs (10 to 13 atoms): 167 to 684 s each on 8 vCPUs (AMD EPYC).", "CCSD(T) in a triple-zeta basis, and MP2 in that and a quadruple-zeta one, in PySCF (15 atoms): 1,568 s on 16 vCPUs (AMD EPYC)."]}